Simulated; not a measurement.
{"subject": "Diffusion of C along the Σ7 (321)[-111] symmetric tilt boundary of Rh (fcc)", "series": ["Solutes and the host's own atoms diffusing along the Σ7 (321)[-111] symmetric tilt boundary of Rh (fcc), in which the moving element changes", "Diffusion of C along grain boundaries of Rh (fcc), in which the boundary changes", "Diffusion of C along the Σ7 (321)[-111] symmetric tilt boundary of metals, in which the host changes"], "method": "Plane-wave PAW r²SCAN, at a cutoff of 450 eV, with no spin–orbit coupling, zero-point energy, tunnelling or entropy. The periodic cell has 144 sites and one defect, 8.5 Å from its images. Its size is fixed, as are the atoms at its second boundary, 12.4 Å away. The perfect crystal's cell has 108 sites, and meshes that are about as dense. A learned potential proposed the defect's forms and the hops between them, some of several atoms at once, within about 4.5 Å of the boundary. An optimiser of ours then relaxed on r²SCAN's forces the forms that might be lowest, and the forms and saddles of the lowest routes, aiming at 0.03 eV/Å, on 5 k-points and with a Gaussian smearing of 0.25 eV. Those runs had no spin. Hops in which atoms pass from site to site in a ring round the cell were left out. Each relaxed hop was traced from end to end, in steps that move no atom by more than about 1 Å, so a short one may have no points but its ends and its top. No frequencies were calculated. Each energy is a single point on 29 k-points, with a search for lower electronic states, extrapolated from a smearing of 0.15 eV. There the program solves a few k-points and interpolates to the rest, and the search's trials take a coarser mesh. The other methods are such single points on r²SCAN's deciding structures, on 29 k-points, scaled to their own volume of Rh: PBEsol (390 eV, lengths × 0.9943) and RPBE (390 eV, lengths × 1.0142). Lengths, charges and moments are r²SCAN's. A route is a chain of hops that carries C on without end, at least partly along the named direction, and its migration barrier is its highest point over that defect's lowest form. Each activation energy counts from the lowest state in its own cell, so where the boundary binds the mover it can have a higher one than the crystal and still carry more. An activation energy adds the cost of forming that defect from the lowest state of C in the same cell, with the host's atoms taken from or given to the perfect crystal. C was made to travel only as an interstitial.", "known_errors": "In random cases without a gap, a second search, twice as hard and on another potential, changed the easiest direction's value by 0.03 eV on average (2% of the mean value), and by over 0.1 eV in 4 of 32, and the other direction's by 0.02 eV on average (1% of the mean value), and by over 0.1 eV in 3 of 32. In tests, mostly of metals' grain boundaries, a new search in a cell of about twice the area changed the easiest direction's value by 0.15 eV on average (8% of the mean value), and by over 0.1 eV in 7 of 12, and the other direction's by 0.13 eV on average (6% of the mean value), and by over 0.1 eV in 3 of 11. One ordered boundary or interface at 0 K isn't a real one, which is more disordered and has many routes.", "lab_check": "This sort missed its lab check, of activation energies in metals. Differences between guests in one metal were off by 0.41 eV, or 148% of their measured size. Differences between metals' self-diffusion were off by 0.50 eV, or 54% of their measured size. Most guests' measurements are of the triple product, which includes segregation, and were compared with the route's top over the guest in the perfect crystal. The median of three of our higher-energy boundaries stood for a polycrystal. Each was taken in its easiest direction, though a real polycrystal needs the harder ones too.", "clean_boundary": {"method": "r²SCAN", "crystal": "fcc", "sigma": 7, "disorientation_deg": 38.21, "energy_J_m2": 1.349, "excess_volume_A": 0.25, "work_of_separation_J_m2": 4.01, "roomiest_hole_radius_A": 2.13, "roomiest_hole_radius_in_the_bulk_A": 1.9, "repeat_in_coincidence_cells": 1, "found_by": "A search of 1,778 trials on interatomic potentials, ranked by the learned PET-MAD, varied the grains' slide, the boundary's number of atoms and its repeat, at the crystal's composition. r²SCAN relaxed the lowest candidates, and this is the lowest of those that ended soundly, or the simplest that ties with it."}, "in_the_perfect_crystal": [{"defect": "C on a site", "searched": {"PET-MAD": {"starts": 5, "forms": 1}, "r²SCAN": {"forms": 1}}, "forms": [{"form": "A", "C": {"neighbours_A": {"Rh": [1.96, 1.96, 1.96, 1.96, 2.0]}, "next_atom_beyond_those_A": 3.29, "Voronoi_volume_A3": 10.8, "from_the_nearest_Rh_site_A": 1.86, "Bader_charge_e": -0.52}, "over_the_lowest_form_eV": {"r²SCAN": 0.0}}], "lowest_form_over_the_lowest_state_of_C_here_eV": {"r²SCAN": 1.31, "PBEsol": 1.56, "RPBE": 1.27}}, {"defect": "C as an interstitial", "searched": {"PET-MAD": {"starts": 23, "forms": 2, "paths": 8}, "r²SCAN": {"forms": 2, "paths": 1}}, "forms": [{"form": "A", "C": {"neighbours_A": {"Rh": [2.0, 2.0, 2.0, 2.0, 2.0, 2.0]}, "next_atom_beyond_those_A": 3.34, "Voronoi_volume_A3": 8.0, "Bader_charge_e": -0.59}, "over_the_lowest_form_eV": {"r²SCAN": 0.0}}, {"form": "B", "C": {"neighbours_A": {"Rh": [1.86, 1.86, 1.86, 1.86]}, "next_atom_beyond_those_A": 3.18, "Voronoi_volume_A3": 9.7, "Bader_charge_e": -0.39}, "over_the_lowest_form_eV": {"r²SCAN": 1.24}}], "lowest_form_over_the_lowest_state_of_C_here_eV": {"r²SCAN": 0.0, "PBEsol": 0.0, "RPBE": 0.0}, "main_hops": [{"hop": 1, "between_forms": ["A", "B"], "atoms_that_move_A": [["C", 1.64]], "C_at_the_top": {"neighbours_A": {"Rh": [1.82, 1.82, 1.82]}, "next_atom_beyond_those_A": 2.25, "Voronoi_volume_A3": 9.2, "Bader_charge_e": -0.42}, "top_over_its_two_ends_eV": {"r²SCAN": [1.61, 0.37]}, "top_over_the_lowest_form_eV": {"r²SCAN": 1.61}}], "lowest_route_in_any_direction": {"hops_in_a_repeat": 2, "repeat_A": 2.69, "highest_hop": 1, "migration_barrier_eV": {"r²SCAN": 1.61, "PBEsol": 1.82, "RPBE": 1.54}}}], "at_the_boundary": [{"defect": "C on a site", "searched": {"PET-MAD": {"starts": 25, "forms": 11}, "r²SCAN": {"forms": 1}}, "forms": [{"form": "A", "C": {"height_A": 0.48, "neighbours_A": {"Rh": [1.97, 1.98, 2.0, 2.0]}, "next_atom_beyond_those_A": 2.52, "Voronoi_volume_A3": 11.1, "from_the_nearest_Rh_site_A": 1.17, "Bader_charge_e": -0.47}, "host_atoms_well_off_their_sites": 1, "over_the_lowest_form_eV": {"r²SCAN": 0.0}}], "lowest_form_over_the_lowest_state_of_C_here_eV": {"r²SCAN": 0.75, "PBEsol": 0.75, "RPBE": 0.73}}, {"defect": "C as an interstitial", "searched": {"PET-MAD": {"starts": 84, "forms": 25, "paths": 277}, "r²SCAN": {"forms": 5, "paths": 5, "further_tops_looked_at": 2}}, "forms": [{"form": "A", "C": {"height_A": 0.94, "neighbours_A": {"Rh": [1.95, 1.95, 1.97, 1.97, 2.0]}, "next_atom_beyond_those_A": 2.98, "Voronoi_volume_A3": 9.6, "Bader_charge_e": -0.52}, "over_the_lowest_form_eV": {"r²SCAN": 0.0}}, {"form": "B", "C": {"height_A": 0.38, "neighbours_A": {"Rh": [1.93, 1.96, 1.96, 1.98, 2.08]}, "next_atom_beyond_those_A": 2.99, "Voronoi_volume_A3": 9.8, "Bader_charge_e": -0.52}, "over_the_lowest_form_eV": {"r²SCAN": 0.24}}, {"form": "C", "C": {"height_A": 0.46, "neighbours_A": {"Rh": [2.08, 2.11, 2.12, 2.19, 2.2, 2.23, 2.6, 2.68, 2.69]}, "next_atom_beyond_those_A": 3.3, "Voronoi_volume_A3": 9.5, "Bader_charge_e": -0.61}, "over_the_lowest_form_eV": {"r²SCAN": 0.3}}, {"form": "D", "C": {"height_A": 0.18, "neighbours_A": {"Rh": [1.93, 1.93, 1.98, 1.99, 2.0]}, "next_atom_beyond_those_A": 3.0, "Voronoi_volume_A3": 9.7, "Bader_charge_e": -0.52}, "over_the_lowest_form_eV": {"r²SCAN": 0.58}}], "lowest_form_over_the_lowest_state_of_C_here_eV": {"r²SCAN": 0.0, "PBEsol": 0.0, "RPBE": 0.0}, "main_hops": [{"hop": 1, "between_forms": ["A", "B"], "atoms_that_move_A": [["C", 1.51]], "C_at_the_top": {"height_A": 0.55, "neighbours_A": {"Rh": [1.88, 1.9, 1.94, 2.16, 2.18]}, "next_atom_beyond_those_A": 2.62, "Voronoi_volume_A3": 9.7, "Bader_charge_e": -0.52}, "top_over_its_two_ends_eV": {"r²SCAN": [0.45, 0.22]}, "top_over_the_lowest_form_eV": {"r²SCAN": 0.45}}, {"hop": 2, "between_forms": ["C", "B"], "atoms_that_move_A": [["C", 1.58]], "C_at_the_top": {"height_A": 0.03, "neighbours_A": {"Rh": [1.94, 1.95, 1.97, 2.01]}, "next_atom_beyond_those_A": 2.44, "Voronoi_volume_A3": 9.9, "Bader_charge_e": -0.53}, "top_over_its_two_ends_eV": {"r²SCAN": [0.18, 0.24]}, "top_over_the_lowest_form_eV": {"r²SCAN": 0.48}}, {"hop": 3, "between_forms": ["A", "C"], "atoms_that_move_A": [["C", 1.79]], "C_at_the_top": {"height_A": 0.72, "neighbours_A": {"Rh": [1.9, 1.91, 1.93]}, "next_atom_beyond_those_A": 2.31, "Voronoi_volume_A3": 10.0, "Bader_charge_e": -0.5}, "top_over_its_two_ends_eV": {"r²SCAN": [0.6, 0.3]}, "top_over_the_lowest_form_eV": {"r²SCAN": 0.6}}, {"hop": 4, "between_forms": ["D", "C"], "atoms_that_move_A": [["C", 1.55]], "C_at_the_top": {"height_A": 0.32, "neighbours_A": {"Rh": [1.93, 1.94, 1.94, 2.04]}, "next_atom_beyond_those_A": 2.43, "Voronoi_volume_A3": 9.7, "Bader_charge_e": -0.52}, "top_over_its_two_ends_eV": {"r²SCAN": [0.17, 0.45]}, "top_over_the_lowest_form_eV": {"r²SCAN": 0.75}}, {"hop": 5, "between_forms": ["B", "D"], "atoms_that_move_A": [["C", 1.79]], "C_at_the_top": {"height_A": 0.38, "neighbours_A": {"Rh": [1.86, 1.87, 1.95, 1.97]}, "next_atom_beyond_those_A": 2.54, "Voronoi_volume_A3": 9.7, "Bader_charge_e": -0.48}, "top_over_its_two_ends_eV": {"r²SCAN": [0.63, 0.28]}, "top_over_the_lowest_form_eV": {"r²SCAN": 0.86}}], "lowest_route_along_[-111]": {"hops_in_a_repeat": 6, "repeat_A": {"[-111]": 6.58, "[1-45]": 0.0}, "highest_hop": 3, "migration_barrier_eV": {"r²SCAN": 0.6, "PBEsol": 0.56, "RPBE": 0.58}}, "lowest_route_along_[1-45]": {"hops_in_a_repeat": 4, "repeat_A": {"[-111]": 2.19, "[1-45]": 4.11}, "highest_hop": 5, "migration_barrier_eV": {"r²SCAN": 0.86, "PBEsol": 0.94, "RPBE": 0.8}}}], "result": {"in the perfect crystal": {"carried_in_r²SCAN_by": "C as an interstitial", "activation_energy_eV": {"r²SCAN": 1.61, "PBEsol": 1.82, "RPBE": 1.54}}, "along [-111]": {"carried_in_r²SCAN_by": "C as an interstitial", "activation_energy_eV": {"r²SCAN": 0.6, "PBEsol": 0.56, "RPBE": 0.58}}, "along [1-45]": {"carried_in_r²SCAN_by": "C as an interstitial", "activation_energy_eV": {"r²SCAN": 0.86, "PBEsol": 0.94, "RPBE": 0.8}}, "segregation_energy_eV_negative_if_bound": {"r²SCAN": -0.45, "PBEsol": -0.41, "RPBE": -0.36}, "easiest_top_over_the_lowest_state_in_the_perfect_crystal_eV": {"r²SCAN": 0.15, "PBEsol": 0.15, "RPBE": 0.22}, "easiest_direction_less_the_perfect_crystal_eV": {"r²SCAN": -1.01, "PBEsol": -1.26, "RPBE": -0.96}, "agreement": "The methods agree on the sign. In r²SCAN, PBEsol and RPBE the activation energy is lower along the boundary. They span 0.30 eV, or 24% of the largest.", "with_the_segregation_energy_counted": {"about": "That difference plus the segregation energy is the change in the activation energy of the flux of C, while it's dilute and in equilibrium with the perfect crystal. A strongly bound one soon fills its sites, and then gains less.", "easiest_direction_less_the_perfect_crystal_eV": {"r²SCAN": -1.46, "PBEsol": -1.67, "RPBE": -1.32}, "agreement": "The methods agree on the sign. In r²SCAN, PBEsol and RPBE that flux has a lower activation energy along the boundary. They span 0.35 eV, or 21% of the largest."}, "log10_rates": {"about": "The common logarithm of (kT/h) exp(−E/kT), per second, with that activation energy as E. The prefactor is assumed, and entropies and correlation are left out, so it may be off by a few powers of ten.", "at_100_C": {"easiest direction": {"r²SCAN": 4.8, "PBEsol": 5.3, "RPBE": 5.1, "spread": 0.5}, "perfect crystal": {"r²SCAN": -8.9, "PBEsol": -11.7, "RPBE": -7.9, "spread": 3.8}}, "at_400_C": {"easiest direction": {"r²SCAN": 8.7, "PBEsol": 9.0, "RPBE": 8.8, "spread": 0.3}, "perfect crystal": {"r²SCAN": 1.1, "PBEsol": -0.5, "RPBE": 1.6, "spread": 2.1}}}}, "structures": {"of": "C as an interstitial, at the boundary, relaxed in r²SCAN", "cell_A": [[8.7772, -4.1051, 0.0], [2.1943, 8.2103, 0.0], [0.0, 0.0, 24.8754]], "boundary_at_z_A": 12.44, "symbols": "Rh Rh Rh Rh Rh Rh Rh Rh Rh Rh Rh Rh Rh Rh Rh Rh Rh Rh Rh Rh Rh Rh Rh Rh Rh Rh Rh Rh Rh Rh Rh Rh Rh Rh Rh Rh Rh Rh Rh Rh Rh Rh Rh Rh Rh Rh Rh Rh Rh Rh Rh Rh Rh Rh Rh Rh Rh Rh Rh Rh Rh Rh Rh Rh Rh Rh Rh Rh Rh Rh Rh Rh Rh Rh Rh Rh Rh Rh Rh Rh Rh Rh Rh Rh Rh Rh Rh Rh Rh Rh Rh Rh Rh Rh Rh Rh Rh Rh Rh Rh Rh Rh Rh Rh Rh Rh Rh Rh Rh Rh Rh Rh Rh Rh Rh Rh Rh Rh Rh Rh Rh Rh Rh Rh Rh Rh Rh Rh Rh Rh Rh Rh Rh Rh Rh Rh Rh Rh Rh Rh Rh Rh Rh Rh C", "lowest_form_A": [[2.66, 3.67, 0.52], [0.66, 5.29, 0.85], [0.54, 2.43, 1.38], [-1.68, 3.95, 1.9], [1.61, 3.95, 22.97], [1.64, 6.53, 23.5], [-0.44, 1.18, 24.03], [-0.63, 3.67, 24.35], [9.25, 3.67, 0.52], [7.24, 5.29, 0.85], [7.12, 2.43, 1.38], [4.9, 3.95, 1.9], [8.19, 3.95, 22.97], [8.22, 6.53, 23.5], [6.14, 1.18, 24.03], [5.96, 3.67, 24.35], [7.05, 7.78, 0.52], [5.04, 9.39, 0.85], [4.93, 6.53, 1.38], [2.71, 8.06, 1.9], [6.0, 8.06, 22.97], [6.02, 10.64, 23.5], [3.95, 5.29, 24.03], [3.76, 7.78, 24.35], [2.75, 5.44, 2.41], [2.74, 2.77, 2.94], [0.54, 4.25, 3.4], [0.55, 1.62, 3.92], [-1.64, 3.08, 4.43], [2.75, 4.54, 4.94], [0.55, 6.0, 5.44], [0.55, 3.37, 5.93], [0.56, 0.74, 6.46], [2.74, 6.32, 6.95], [2.74, 3.68, 7.44], [0.56, 5.13, 7.96], [0.54, 2.49, 8.44], [-1.64, 3.96, 9.0], [2.77, 5.46, 9.46], [2.8, 2.76, 9.95], [0.5, 4.32, 10.51], [0.52, 1.56, 11.0], [2.66, 7.06, 11.55], [2.89, 4.6, 11.97], [-0.5, 4.53, 13.0], [1.58, 2.96, 13.45], [1.65, 5.79, 13.85], [3.89, 4.26, 14.38], [-0.56, 2.77, 14.9], [-0.54, 5.44, 15.41], [1.66, 3.98, 15.91], [1.65, 6.6, 16.4], [3.84, 5.13, 16.9], [-0.55, 3.67, 17.43], [1.64, 2.21, 17.93], [1.65, 4.85, 18.42], [1.64, 7.47, 18.94], [-0.55, 1.89, 19.42], [-0.55, 4.54, 19.92], [1.65, 3.08, 20.45], [1.64, 5.72, 20.96], [3.83, 4.24, 21.48], [-0.56, 2.78, 21.94], [-0.55, 5.44, 22.46], [9.33, 5.44, 2.42], [9.32, 2.78, 2.94], [7.12, 4.25, 3.4], [7.13, 1.62, 3.93], [4.94, 3.08, 4.43], [9.33, 4.54, 4.95], [7.14, 6.0, 5.46], [7.13, 3.37, 5.94], [7.14, 0.74, 6.47], [9.32, 6.32, 6.95], [9.32, 3.67, 7.45], [7.13, 5.13, 7.98], [7.14, 2.49, 8.49], [4.95, 3.97, 9.01], [9.32, 5.43, 9.47], [9.33, 2.79, 9.99], [7.16, 4.26, 10.53], [7.14, 1.68, 11.07], [9.2, 7.02, 11.6], [9.37, 4.53, 11.92], [6.12, 4.54, 12.98], [8.12, 2.91, 13.3], [8.25, 5.78, 13.83], [10.46, 4.26, 14.34], [6.04, 2.77, 14.88], [6.05, 5.43, 15.4], [8.24, 3.96, 15.86], [8.23, 6.6, 16.4], [10.42, 5.13, 16.9], [6.03, 3.67, 17.42], [8.23, 2.21, 17.92], [8.24, 4.84, 18.4], [8.22, 7.47, 18.94], [6.04, 1.89, 19.42], [6.04, 4.54, 19.92], [8.23, 3.08, 20.44], [8.23, 5.72, 20.95], [10.41, 4.25, 21.48], [6.02, 2.77, 21.94], [6.04, 5.44, 22.46], [7.14, 9.54, 2.42], [7.12, 6.88, 2.94], [4.93, 8.35, 3.4], [4.94, 5.72, 3.92], [2.75, 7.18, 4.43], [7.14, 8.65, 4.96], [4.94, 10.1, 5.45], [4.94, 7.47, 5.93], [4.94, 4.84, 6.47], [7.13, 10.42, 6.96], [7.13, 7.77, 7.46], [4.94, 9.23, 7.98], [4.95, 6.6, 8.48], [2.76, 8.07, 8.98], [7.16, 9.53, 9.49], [7.14, 6.88, 10.0], [4.98, 8.34, 10.54], [4.97, 5.78, 11.04], [7.08, 11.13, 11.58], [7.22, 8.64, 11.92], [3.95, 8.62, 13.0], [5.94, 7.02, 13.3], [6.07, 9.88, 13.83], [8.26, 8.36, 14.36], [3.84, 6.87, 14.89], [3.85, 9.52, 15.43], [6.05, 8.06, 15.87], [6.04, 10.7, 16.4], [8.23, 9.24, 16.9], [3.84, 7.76, 17.43], [6.03, 6.32, 17.92], [6.04, 8.95, 18.4], [6.03, 11.57, 18.94], [3.85, 6.0, 19.43], [3.84, 8.64, 19.93], [6.04, 7.18, 20.45], [6.03, 9.82, 20.95], [8.22, 8.35, 21.48], [3.83, 6.88, 21.94], [3.84, 9.54, 22.46], [1.65, 3.09, 11.5]], "top_of_the_easiest_route_A": [[2.66, 3.67, 0.52], [0.66, 5.29, 0.85], [0.54, 2.43, 1.38], [-1.68, 3.95, 1.9], [1.61, 3.95, 22.97], [1.64, 6.53, 23.5], [-0.44, 1.18, 24.03], [-0.63, 3.67, 24.35], [9.25, 3.67, 0.52], [7.24, 5.29, 0.85], [7.12, 2.43, 1.38], [4.9, 3.95, 1.9], [8.19, 3.95, 22.97], [8.22, 6.53, 23.5], [6.14, 1.18, 24.03], [5.96, 3.67, 24.35], [7.05, 7.78, 0.52], [5.04, 9.39, 0.85], [4.93, 6.53, 1.38], [2.71, 8.06, 1.9], [6.0, 8.06, 22.97], [6.02, 10.64, 23.5], [3.95, 5.29, 24.03], [3.76, 7.78, 24.35], [2.75, 5.44, 2.42], [2.73, 2.77, 2.94], [0.53, 4.24, 3.4], [0.55, 1.61, 3.93], [-1.65, 3.08, 4.43], [2.74, 4.54, 4.93], [0.55, 5.99, 5.45], [0.54, 3.36, 5.93], [0.55, 0.73, 6.46], [2.74, 6.3, 6.95], [2.73, 3.67, 7.44], [0.55, 5.12, 7.98], [0.53, 2.48, 8.44], [-1.63, 3.95, 9.02], [2.75, 5.43, 9.47], [2.79, 2.73, 10.0], [0.56, 4.26, 10.53], [0.46, 1.54, 10.95], [2.64, 7.03, 11.59], [2.85, 4.56, 11.92], [-0.48, 4.53, 12.98], [1.6, 3.03, 13.49], [1.67, 5.78, 13.83], [3.89, 4.28, 14.37], [-0.55, 2.78, 14.91], [-0.53, 5.44, 15.4], [1.67, 4.0, 15.94], [1.66, 6.62, 16.39], [3.85, 5.15, 16.9], [-0.55, 3.68, 17.43], [1.65, 2.22, 17.93], [1.66, 4.87, 18.43], [1.65, 7.48, 18.94], [-0.54, 1.9, 19.42], [-0.54, 4.55, 19.93], [1.65, 3.08, 20.45], [1.65, 5.72, 20.96], [3.83, 4.25, 21.48], [-0.56, 2.78, 21.94], [-0.54, 5.44, 22.46], [9.33, 5.44, 2.42], [9.31, 2.77, 2.94], [7.12, 4.24, 3.4], [7.13, 1.61, 3.93], [4.94, 3.07, 4.43], [9.33, 4.54, 4.95], [7.13, 5.99, 5.45], [7.12, 3.36, 5.94], [7.14, 0.73, 6.48], [9.32, 6.3, 6.95], [9.32, 3.66, 7.45], [7.11, 5.11, 7.97], [7.13, 2.48, 8.49], [4.94, 3.95, 9.01], [9.29, 5.42, 9.45], [9.32, 2.76, 10.0], [7.14, 4.24, 10.52], [7.16, 1.66, 11.05], [9.22, 7.02, 11.58], [9.36, 4.52, 11.91], [6.13, 4.55, 12.98], [8.12, 2.9, 13.3], [8.25, 5.8, 13.83], [10.47, 4.28, 14.34], [6.05, 2.79, 14.89], [6.06, 5.45, 15.4], [8.26, 3.98, 15.86], [8.24, 6.61, 16.4], [10.43, 5.14, 16.89], [6.04, 3.68, 17.42], [8.23, 2.22, 17.92], [8.24, 4.86, 18.4], [8.23, 7.48, 18.94], [6.04, 1.9, 19.42], [6.04, 4.55, 19.92], [8.24, 3.09, 20.44], [8.23, 5.72, 20.95], [10.41, 4.25, 21.48], [6.03, 2.78, 21.94], [6.04, 5.44, 22.46], [7.14, 9.54, 2.42], [7.12, 6.88, 2.94], [4.92, 8.35, 3.4], [4.94, 5.72, 3.92], [2.74, 7.18, 4.43], [7.13, 8.64, 4.96], [4.94, 10.1, 5.45], [4.93, 7.46, 5.94], [4.93, 4.83, 6.47], [7.12, 10.41, 6.96], [7.13, 7.76, 7.46], [4.94, 9.22, 7.98], [4.93, 6.58, 8.49], [2.74, 8.04, 8.97], [7.17, 9.51, 9.48], [7.13, 6.86, 10.0], [4.98, 8.32, 10.52], [4.96, 5.77, 11.06], [7.1, 11.14, 11.58], [7.22, 8.63, 11.91], [3.95, 8.69, 12.96], [5.94, 7.03, 13.3], [6.11, 9.88, 13.85], [8.26, 8.37, 14.35], [3.85, 6.9, 14.87], [3.86, 9.53, 15.43], [6.05, 8.07, 15.87], [6.05, 10.71, 16.4], [8.24, 9.24, 16.9], [3.84, 7.78, 17.43], [6.04, 6.32, 17.92], [6.05, 8.96, 18.4], [6.04, 11.58, 18.94], [3.85, 6.01, 19.43], [3.85, 8.65, 19.93], [6.04, 7.19, 20.44], [6.04, 9.83, 20.95], [8.22, 8.36, 21.48], [3.83, 6.88, 21.94], [3.85, 9.54, 22.46], [1.97, 2.43, 11.72]]}, "run_times": ["search for forms and paths on the learned potential PET-MAD, 11 runs (108 to 145 atoms): 2 to 386 s each on 8 vCPUs (AMD EPYC, Intel Xeon).", "search for forms and paths on the learned potential PET-MAD (145 atoms): 1,582 s on 16 vCPUs (Intel Xeon).", "r²SCAN relaxations of forms, paths and saddles in the DFT code, 16 runs (108 to 145 atoms): 269 to 2,765 s each on 8 vCPUs (AMD EPYC, Intel Xeon).", "r²SCAN single point, with a search for lower electronic states, in the DFT code, 10 runs (144 to 145 atoms): 46 to 63 s each on one H100.", "PBEsol stresses of the perfect crystal, for its lattice, in the DFT code (1 atoms): 6 s on 16 vCPUs (AMD EPYC).", "PBEsol single point, with a search for lower electronic states, in the DFT code, 5 runs (144 to 145 atoms): 24 to 46 s each on one H100.", "RPBE stresses of the perfect crystal, for its lattice, in the DFT code (1 atoms): 5 s on 16 vCPUs (AMD EPYC).", "RPBE single point, with a search for lower electronic states, in the DFT code, 5 runs (144 to 145 atoms): 26 to 43 s each on one H100.", "r²SCAN single point, with a search for lower electronic states, in the DFT code, 2 runs (108 to 144 atoms): 39 to 45 s each on one H200.", "r²SCAN single point, with a search for lower electronic states, in the DFT code, 4 runs (108 to 109 atoms): 342 to 767 s each on 16 vCPUs (AMD EPYC, Intel Xeon, Intel Xeon Platinum 8375C).", "PBEsol single point, with a search for lower electronic states, in the DFT code, 3 runs (108 to 109 atoms): 207 to 558 s each on 16 vCPUs (AMD EPYC 9755, Intel Xeon, Intel Xeon 6975P-C).", "RPBE single point, with a search for lower electronic states, in the DFT code, 3 runs (108 to 109 atoms): 138 to 260 s each on 16 vCPUs (AMD EPYC, AMD EPYC 9R45).", "PBEsol single point, with a search for lower electronic states, in the DFT code (108 atoms): 25 s on one H200.", "RPBE single point, with a search for lower electronic states, in the DFT code (108 atoms): 25 s on one H200."]}